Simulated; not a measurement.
{"formula": "Ca5Ga2P6", "space_group": "Pbam", "property": "orbital make-up of the electronic states", "method": {"name": "r²SCAN, with Löwdin's projections of the states", "program": "our DFT code", "known_error": "In our tests on 61 crystals, our DFT code and VASP agreed within 0.05 eV on a centre and 1 point on a share nine times in ten, but another choice of orbitals often changes a share by 10 to 60% of itself, and typically moves a centre by 0.1 eV, or by 0.3 for an early metal's d and 0.7 for a metal's p."}, "notes": ["Our DFT code projects the states on free atoms' orbitals, made orthogonal by Löwdin's method, and our own script averages over energy, so counts and shares are approximate.", "A shell's centre is the mean energy of the middle 80% of its filled states, over all its element's atoms, and its marks are the means around their 10% and 90% points. Its count includes its share of the bonds, so a formally empty shell has one too.", "Energies are from the valence-band top, and states are counted down to −17 eV. A shell may have gaps between its marks, so its centre is a mean and needn't be a level. Weight in a distant band can pull a mark far out, and the centre too.", "The shares of the highest filled and the lowest empty state are means over any states that are degenerate with them. Those within 0.3 eV can differ, since a flatter band nearby can outweigh that state.", "The rest of the states lies in shells that aren't named, such as most elements' outer s, or in no orbital, as between the atoms. Most metals' empty p shells aren't projected on, so their neighbours' counts and shares take in part of that weight.", "The empty d shell of Ca is projected on for the shares, and not for the counts.", "The d shell of Ca is wide enough to take in part of the neighbours' states, so its weight in the filled states can be too high."], "structure": {"cell": {"a": 11.118, "b": 12.781, "c": 4.01}, "sites": [["Ca", "2a", 0, 0, 0], ["Ca", "4g", 0.0866, 0.2547, 0], ["Ca", "4g", 0.177, 0.5133, 0], ["Ga", "4h", 0.174, 0.7124, 0.5], ["P", "4g", 0.161, 0.8158, 0], ["P", "4h", 0.0153, 0.413, 0.5], ["P", "4h", 0.1569, 0.1002, 0.5]], "relaxed_in": "r²SCAN", "starting_structure": "a guess, made by putting other elements into another crystal's structure, and relaxing or resizing it with learned potentials"}, "values": {"filled_shells": {"Ga 4s": {"electrons_per_atom": 1.1, "centre_eV": -7.79, "lower_mark_eV": -11.4, "upper_mark_eV": -4.7}, "Ga 4p": {"electrons_per_atom": 2.0, "centre_eV": null, "lower_mark_eV": null, "upper_mark_eV": -2.1}, "P 3p": {"electrons_per_atom": 4.4, "centre_eV": -2.55, "lower_mark_eV": -5.1, "upper_mark_eV": -1.1}}, "shares_within_0.3_eV_of_the_valence_band_top_percent": {"P 3p": 81, "Ca 3d": 16, "the rest": 2}, "shares_within_0.3_eV_of_the_conduction_band_bottom_percent": {"Ca 3d": 42, "P 3p": 23, "Ga 4s": 12, "Ga 4p": 9, "the rest": 15}, "shares_of_the_highest_filled_state_percent": {"P 3p": 86, "Ca 3d": 12, "the rest": 2}, "shares_of_the_lowest_empty_state_percent": {"Ca 3d": 44, "P 3p": 19, "Ga 4s": 13, "Ga 4p": 8, "the rest": 16}}, "ground_state": {"method": "r²SCAN", "program": "our DFT code", "energy_above_hull_meV_per_atom": 0, "magnetic_order": "none"}, "notes_on_the_results": {"notes": ["Part of Ga 4p lies far down, among the s bands, which pull its lower mark down to −10.4 eV, and can pull its centre too, which comes out at −5.18 eV, so neither is given as a value.", "The remaining notes are on the crystal's structure and ground state.", "At its size, the gap in r²SCAN is typically 20 to 40% too narrow, by our tests, and can be under half the real one."]}, "run_times": {"this_property": ["Our DFT code, r²SCAN single point with density of states, 2 runs (26 atoms, 63 k-points, 350-point k-mesh for the density of states): 48 to 52 s each on 16 vCPUs (AMD EPYC).", "Of these, the runs added for the analysis of the shells (methods run: r²SCAN) used 13 vCPU-minutes.", "Of these, the runs added for the analysis of the band edges (methods run: r²SCAN) used 14 vCPU-minutes.", "A calculation may also rest on runs that weren't added for it."]}}